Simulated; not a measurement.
{"formula": "Ba2Si2Te5", "space_group": "Pna2_1", "property": "orbital make-up of the electronic states", "method": {"name": "r²SCAN+rVV10, with Löwdin's projections of the states", "program": "our DFT code", "known_error": "In our tests on 61 crystals, our DFT code and VASP agreed within 0.05 eV on a centre and 1 point on a share nine times in ten, but another choice of orbitals often changes a share by 10 to 60% of itself, and typically moves a centre by 0.1 eV, or by 0.3 for an early metal's d and 0.7 for a metal's p."}, "notes": ["Our DFT code projects the states on free atoms' orbitals, made orthogonal by Löwdin's method, and our own script averages over energy, so counts and shares are approximate.", "A shell's centre is the mean energy of the middle 80% of its filled states, over all its element's atoms, and its marks are the means around their 10% and 90% points. Its count includes its share of the bonds, so a formally empty shell has one too.", "Energies are from the valence-band top, and states are counted down to −17 eV. A shell may have gaps between its marks, so its centre is a mean and needn't be a level. Weight in a distant band can pull a mark far out, and the centre too.", "The shares of the highest filled and the lowest empty state are means over any states that are degenerate with them. Those within 0.3 eV can differ, since a flatter band nearby can outweigh that state.", "The rest of the states lies in shells that aren't named, such as most elements' outer s, or in no orbital, as between the atoms. Most metals' empty p shells aren't projected on, so their neighbours' counts and shares take in part of that weight.", "The empty d shell of Ba is projected on for the shares, and not for the counts.", "The d shell of Ba is wide enough to take in part of the neighbours' states, so its weight in the filled states can be too high.", "These states are calculated without spin–orbit coupling, which would split Ba 5p and Te 5p.", "The remaining notes are on the crystal's structure and ground state.", "The gap in r²SCAN+rVV10 is typically 20 to 30% too narrow, by our tests."], "structure": {"cell": {"a": 13.396, "b": 9.128, "c": 9.915}, "sites": [["Ba", "4a", 0.1657, 0.1051, 0], ["Ba", "4a", 0.1808, 0.0638, 0.4818], ["Si", "4a", 0.022, 0.3242, 0.6928], ["Si", "4a", 0.0605, 0.5282, 0.3553], ["Te", "4a", 0.0049, 0.9471, 0.2357], ["Te", "4a", 0.0514, 0.6723, 0.9535], ["Te", "4a", 0.081, 0.6998, 0.5499], ["Te", "4a", 0.2093, 0.3473, 0.7193], ["Te", "4a", 0.2059, 0.384, 0.2631]], "relaxed_in": "r²SCAN+rVV10", "starting_structure": "a guess, made by putting other elements into another crystal's structure, and relaxing or resizing it with learned potentials"}, "values": {"filled_shells": {"Ba 5p": {"electrons_per_atom": 6.0, "centre_eV": -13.16, "lower_mark_eV": -13.4, "upper_mark_eV": -12.6}, "Si 3p": {"electrons_per_atom": 2.6, "centre_eV": null, "lower_mark_eV": null, "upper_mark_eV": -1.7}, "Te 5s": {"electrons_per_atom": 1.8, "centre_eV": -10.54, "lower_mark_eV": -12.3, "upper_mark_eV": -6.4}, "Te 5p": {"electrons_per_atom": 4.7, "centre_eV": -1.99, "lower_mark_eV": -4.7, "upper_mark_eV": -0.6}}, "shares_within_0.3_eV_of_the_valence_band_top_percent": {"Te 5p": 87, "Ba 5d": 6, "Si 3p": 3, "Te 5s": 1, "the rest": 4}, "shares_within_0.3_eV_of_the_conduction_band_bottom_percent": {"Te 5p": 38, "Si 3p": 17, "Ba 5d": 12, "Te 5s": 4, "the rest": 29}, "shares_of_the_highest_filled_state_percent": {"Te 5p": 90, "Ba 5d": 4, "Si 3p": 3, "Te 5s": 1, "the rest": 3}, "shares_of_the_lowest_empty_state_percent": {"Te 5p": 39, "Ba 5d": 12, "Si 3p": 11, "Te 5s": 4, "the rest": 34}}, "ground_state": {"method": "r²SCAN+rVV10", "program": "our DFT code", "energy_above_hull_meV_per_atom": 0, "magnetic_order": "none"}, "notes_on_the_results": {"notes": ["Part of Si 3p lies far down, among the s bands, which pull its lower mark down to −10.8 eV, and can pull its centre too, which comes out at −4.60 eV, so neither is given as a value.", "The highest energy at which Ba 5p holds most of the states is −13.00 eV, and the next band begins 0.35 eV above that."]}, "run_times": {"this_property": ["Our DFT code, r²SCAN+rVV10 single point with density of states, 2 runs (36 atoms, 3×3×3 k-mesh, 180-point k-mesh for the density of states): 7.4 to 8.1 min each on 16 vCPUs (AMD EPYC).", "Of these, the runs added for the analysis of the shells (methods run: r²SCAN+rVV10) used 2.2 vCPU-hours.", "Of these, the runs added for the analysis of the band edges (methods run: r²SCAN+rVV10) used 2.0 vCPU-hours.", "A calculation may also rest on runs that weren't added for it."]}}